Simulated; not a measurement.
{"series": "The (001) films of TaAs (TaAs type) whose faces are the two unlike sides of one cut, with the upper ending in Ta, with H on the upper face", "what_changes": "the thickness", "about": "These values are gathered from the members' own records, and the series may have further members that aren't given here. A pair of members is compared in the methods that have both. The methods disagree on it if two put it in opposite orders, each by more than any stated margin, and it's otherwise too close to tell if one is within that margin. Signs are counted likewise. A percentage is null where the mean size is within the margin. Agreement between methods doesn't show that they're right.", "quantities": [{"quantity": "the ballistic conductance per area along [010], in 1/(fΩ m²)", "methods_and_checks": ["Plane-wave DFT in VASP, for perfect, free-standing cuts through the crystal, relaxed in r²SCAN, and scaled to each other method's lattice. The cover has one atom in each repeat of the bare film, or 8.4 per nm². It's perfectly ordered, so it changes the bands but scatters nothing. Its atoms lie 3.4 Å apart, in rows that are 3.4 Å apart and run at 0° to [010] and 90° to [100]. PBEsol+SOC has spin–orbit coupling. Sizes are nominal. The ballistic conductance counts the open channels at 300 K, and isn't a resistivity. It hasn't been checked against measurements."], "members": [{"member": "0.59 nm, of Ta2As2H", "note": "It has moments in r²SCAN, unlike the bulk in these runs. r²SCAN tends to overestimate a metal's moments, so they may be too large or spurious. The methods differ by over half on the largest moment, which is part of their spread. PBEsol's state has some spin, which PBEsol+SOC leaves out, so their difference needn't have the size, or even the sign, of spin–orbit coupling's own effect.", "r²SCAN": 0.274, "PBEsol": 0.415, "RPBE": 0.396, "PBEsol+SOC": 0.45}, {"member": "1.17 nm, of Ta4As4H", "note": "Of the bare film. A start with moments didn't settle or gave no result, so a lower magnetic state may be missed. Of the bare film. It has moments in r²SCAN, unlike the bulk in these runs. r²SCAN tends to overestimate a metal's moments, so they may be too large or spurious.", "r²SCAN": 0.281, "PBEsol": 0.31, "RPBE": 0.282, "PBEsol+SOC": 0.299}], "agreement": {"margin": 0.001, "all methods": {"on_each_member's_sign": {"agree": 2, "disagree": 0}, "on_each_pair's_order": {"agree": 0, "disagree": 1}}, "PBEsol against r²SCAN": {"on_each_member's_sign": {"agree": 2, "disagree": 0}, "on_each_pair's_order": {"agree": 0, "disagree": 1}, "mean_difference": 0.085, "mean_absolute_difference_as_percent_of_the_mean_size": 30.6, "mean_absolute_difference_in_changes_between_members_as_percent_of_their_mean_size": 1600.0}, "RPBE against r²SCAN": {"on_each_member's_sign": {"agree": 2, "disagree": 0}, "on_each_pair's_order": {"agree": 0, "disagree": 1}, "mean_difference": 0.0615, "mean_absolute_difference_as_percent_of_the_mean_size": 22.2, "mean_absolute_difference_in_changes_between_members_as_percent_of_their_mean_size": 1728.6}, "PBEsol+SOC against r²SCAN": {"on_each_member's_sign": {"agree": 2, "disagree": 0}, "on_each_pair's_order": {"agree": 0, "disagree": 1}, "mean_difference": 0.097, "mean_absolute_difference_as_percent_of_the_mean_size": 35.0, "mean_absolute_difference_in_changes_between_members_as_percent_of_their_mean_size": 2257.1}}}, {"quantity": "the ballistic conductance per area along [100], in 1/(fΩ m²)", "methods_and_checks": ["Plane-wave DFT in VASP, for perfect, free-standing cuts through the crystal, relaxed in r²SCAN, and scaled to each other method's lattice. The cover has one atom in each repeat of the bare film, or 8.4 per nm². It's perfectly ordered, so it changes the bands but scatters nothing. Its atoms lie 3.4 Å apart, in rows that are 3.4 Å apart and run at 0° to [010] and 90° to [100]. PBEsol+SOC has spin–orbit coupling. Sizes are nominal. The ballistic conductance counts the open channels at 300 K, and isn't a resistivity. It hasn't been checked against measurements."], "members": [{"member": "0.59 nm, of Ta2As2H", "note": "It has moments in r²SCAN, unlike the bulk in these runs. r²SCAN tends to overestimate a metal's moments, so they may be too large or spurious. The methods differ by over half on the largest moment, which is part of their spread. PBEsol's state has some spin, which PBEsol+SOC leaves out, so their difference needn't have the size, or even the sign, of spin–orbit coupling's own effect.", "r²SCAN": 0.361, "PBEsol": 0.633, "RPBE": 0.561, "PBEsol+SOC": 0.633}, {"member": "1.17 nm, of Ta4As4H", "note": "Of the bare film. A start with moments didn't settle or gave no result, so a lower magnetic state may be missed. Of the bare film. It has moments in r²SCAN, unlike the bulk in these runs. r²SCAN tends to overestimate a metal's moments, so they may be too large or spurious.", "r²SCAN": 0.438, "PBEsol": 0.466, "RPBE": 0.435, "PBEsol+SOC": 0.436}], "agreement": {"margin": 0.001, "all methods": {"on_each_member's_sign": {"agree": 2, "disagree": 0}, "on_each_pair's_order": {"agree": 0, "disagree": 1}}, "PBEsol against r²SCAN": {"on_each_member's_sign": {"agree": 2, "disagree": 0}, "on_each_pair's_order": {"agree": 0, "disagree": 1}, "mean_difference": 0.15, "mean_absolute_difference_as_percent_of_the_mean_size": 37.5, "mean_absolute_difference_in_changes_between_members_as_percent_of_their_mean_size": 316.9}, "RPBE against r²SCAN": {"on_each_member's_sign": {"agree": 2, "disagree": 0}, "on_each_pair's_order": {"agree": 0, "disagree": 1}, "mean_difference": 0.0985, "mean_absolute_difference_as_percent_of_the_mean_size": 25.4, "mean_absolute_difference_in_changes_between_members_as_percent_of_their_mean_size": 263.6}, "PBEsol+SOC against r²SCAN": {"on_each_member's_sign": {"agree": 2, "disagree": 0}, "on_each_pair's_order": {"agree": 0, "disagree": 1}, "mean_difference": 0.135, "mean_absolute_difference_as_percent_of_the_mean_size": 34.3, "mean_absolute_difference_in_changes_between_members_as_percent_of_their_mean_size": 355.8}}}, {"quantity": "the adsorption energy over half a molecule, in eV", "methods_and_checks": ["Plane-wave DFT in VASP, for perfect, free-standing cuts through the crystal, relaxed in r²SCAN, and scaled to each other method's lattice. The cover has one atom in each repeat of the bare film, or 8.4 per nm². It's perfectly ordered, so it changes the bands but scatters nothing. Its atoms lie 3.4 Å apart, in rows that are 3.4 Å apart and run at 0° to [010] and 90° to [100]. PBEsol+SOC has spin–orbit coupling. Sizes are nominal. The ballistic conductance counts the open channels at 300 K, and isn't a resistivity. It hasn't been checked against measurements."], "members": [{"member": "0.59 nm, of Ta2As2H", "note": "It has moments in r²SCAN, unlike the bulk in these runs. r²SCAN tends to overestimate a metal's moments, so they may be too large or spurious. The methods differ by over half on the largest moment, which is part of their spread. PBEsol's state has some spin, which PBEsol+SOC leaves out, so their difference needn't have the size, or even the sign, of spin–orbit coupling's own effect.", "r²SCAN": -1.02, "PBEsol": -1.14, "RPBE": -0.84}, {"member": "1.17 nm, of Ta4As4H", "note": "Of the bare film. A start with moments didn't settle or gave no result, so a lower magnetic state may be missed. Of the bare film. It has moments in r²SCAN, unlike the bulk in these runs. r²SCAN tends to overestimate a metal's moments, so they may be too large or spurious.", "r²SCAN": -0.95, "PBEsol": -1.11, "RPBE": -0.81}], "agreement": {"margin": 0.03, "all methods": {"on_each_member's_sign": {"agree": 2, "disagree": 0}, "on_each_pair's_order": {"agree": 0, "disagree": 0, "too_close_to_tell": 1}}, "PBEsol against r²SCAN": {"on_each_member's_sign": {"agree": 2, "disagree": 0}, "on_each_pair's_order": {"agree": 0, "disagree": 0, "too_close_to_tell": 1}, "mean_difference": -0.14, "mean_absolute_difference_as_percent_of_the_mean_size": 14.2, "mean_absolute_difference_in_changes_between_members_as_percent_of_their_mean_size": 57.1}, "RPBE against r²SCAN": {"on_each_member's_sign": {"agree": 2, "disagree": 0}, "on_each_pair's_order": {"agree": 0, "disagree": 0, "too_close_to_tell": 1}, "mean_difference": 0.16, "mean_absolute_difference_as_percent_of_the_mean_size": 16.2, "mean_absolute_difference_in_changes_between_members_as_percent_of_their_mean_size": 57.1}}}]}